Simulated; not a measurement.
{"series": "Wet etching by OH⁻, with 1 further water molecule: Si–OSi(OH)₃, with OH or F on the centre", "what_changes": "the number of F groups on the centre", "about": "These values are gathered from the members' own records, and the series may have further members that aren't given here. A pair of members is compared in the methods that have both. The methods disagree on it if two put it in opposite orders, each by more than any stated margin, and it's otherwise too close to tell if one is within that margin. Signs are counted likewise. A percentage is null where the mean size is within the margin. Agreement between methods doesn't show that they're right.", "quantities": [{"quantity": "the free-energy barrier at 25 °C, in kJ/mol, as the largest rise from the separate reactants, their complex or an intermediate", "methods_and_checks": ["Each cluster is a free molecule, whose name gives the bond that breaks after a dash, or as atoms 1 and 2 of its SMILES, and one step's rate isn't a film's etch rate. The functionals' values are def2-TZVPD single points by PySCF 2.15.1, in SMD water unless another continuum is named, on B3LYP-D4's structures, which a learned potential proposed, and with B3LYP-D4's vibrations. Any CCSD(T) is Psi4 1.11's DLPNO, with MP2's correction to the basis limit and ωB97M-V's solvation. The separate reactants are the cluster alone, and the etchant with its waters, each at 1 mol/L but for water, which is pure. Every method's barrier is along the path whose top is the lowest found by ωB97M-V, though it may start from a minimum beside that path, and every method's highest free energy is on that same path, which needn't be the lowest by the other methods. These calculations missed their check against measurements. ωB97M-V's barriers are 13 kJ/mol (17%) off on average for molecules in water, and order 49 of 53 clearly different pairs rightly, but its differences are about as far off as the measured ones are large. Against films' etch rates it's 27 kJ/mol (30%) off for Si, Ge and their compounds, and 44 (54%) too low for metals' oxides. It orders only 24 of 35 clear pairs of films rightly, and wrongly makes nitride faster than silica in dilute HF, and Ge slower than Si in H₂O₂.", "The continuum alone hydrates a small ion too weakly, so with few waters the separate reactants lie too high, by tens of kJ/mol where there are none, and the levels above them are too low. The barrier can still be much higher, with so little water to carry a proton or hydrate the group that leaves.", "Water's own path also runs in such a bath, so a barrier above water's doesn't mean that this etchant slows the step."], "members": [{"member": "Si(OH)₃–OSi(OH)₃", "note": "Associative.", "ωB97M-V": 51.6, "PBE0-D3(BJ)": 58.5, "r²SCAN-D4": 54.4, "LC-ωPBE-D3(BJ)": 54.6, "CCSD(T)": 55.0, "ωB97M-V in C-PCM": 50.3}, {"member": "Si(OH)₂F–OSi(OH)₃", "note": "Associative.", "ωB97M-V": 39.4, "PBE0-D3(BJ)": 45.9, "r²SCAN-D4": 43.8, "LC-ωPBE-D3(BJ)": 40.9, "CCSD(T)": 41.8, "ωB97M-V in C-PCM": 43.0}, {"member": "SiF₃–OSi(OH)₃", "note": "Associative.", "ωB97M-V": 88.6, "PBE0-D3(BJ)": 88.4, "r²SCAN-D4": 81.8, "LC-ωPBE-D3(BJ)": 86.8, "CCSD(T)": 97.7, "ωB97M-V in C-PCM": 88.9}], "agreement": {"margin": 4.0, "all methods": {"on_each_member's_sign": {"agree": 3, "disagree": 0}, "on_each_pair's_order": {"agree": 3, "disagree": 0}}, "PBE0-D3(BJ) against ωB97M-V": {"on_each_member's_sign": {"agree": 3, "disagree": 0}, "on_each_pair's_order": {"agree": 3, "disagree": 0}, "mean_difference": 4.4, "mean_absolute_difference_as_percent_of_the_mean_size": 7.6, "mean_absolute_difference_in_changes_between_members_as_percent_of_their_mean_size": 14.4}, "r²SCAN-D4 against ωB97M-V": {"on_each_member's_sign": {"agree": 3, "disagree": 0}, "on_each_pair's_order": {"agree": 3, "disagree": 0}, "mean_difference": 0.133, "mean_absolute_difference_as_percent_of_the_mean_size": 7.8, "mean_absolute_difference_in_changes_between_members_as_percent_of_their_mean_size": 22.8}, "LC-ωPBE-D3(BJ) against ωB97M-V": {"on_each_member's_sign": {"agree": 3, "disagree": 0}, "on_each_pair's_order": {"agree": 3, "disagree": 0}, "mean_difference": 0.9, "mean_absolute_difference_as_percent_of_the_mean_size": 3.5, "mean_absolute_difference_in_changes_between_members_as_percent_of_their_mean_size": 9.8}, "CCSD(T) against ωB97M-V": {"on_each_member's_sign": {"agree": 3, "disagree": 0}, "on_each_pair's_order": {"agree": 3, "disagree": 0}, "mean_difference": 4.97, "mean_absolute_difference_as_percent_of_the_mean_size": 8.3, "mean_absolute_difference_in_changes_between_members_as_percent_of_their_mean_size": 13.6}, "ωB97M-V in C-PCM against ωB97M-V": {"on_each_member's_sign": {"agree": 3, "disagree": 0}, "on_each_pair's_order": {"agree": 3, "disagree": 0}, "mean_difference": 0.867, "mean_absolute_difference_as_percent_of_the_mean_size": 2.9, "mean_absolute_difference_in_changes_between_members_as_percent_of_their_mean_size": 10.0}}}, {"quantity": "the path's highest free energy above the separate reactants at 25 °C, in kJ/mol", "methods_and_checks": ["Each cluster is a free molecule, whose name gives the bond that breaks after a dash, or as atoms 1 and 2 of its SMILES, and one step's rate isn't a film's etch rate. The functionals' values are def2-TZVPD single points by PySCF 2.15.1, in SMD water unless another continuum is named, on B3LYP-D4's structures, which a learned potential proposed, and with B3LYP-D4's vibrations. Any CCSD(T) is Psi4 1.11's DLPNO, with MP2's correction to the basis limit and ωB97M-V's solvation. The separate reactants are the cluster alone, and the etchant with its waters, each at 1 mol/L but for water, which is pure. Every method's barrier is along the path whose top is the lowest found by ωB97M-V, though it may start from a minimum beside that path, and every method's highest free energy is on that same path, which needn't be the lowest by the other methods. These calculations missed their check against measurements. ωB97M-V's barriers are 13 kJ/mol (17%) off on average for molecules in water, and order 49 of 53 clearly different pairs rightly, but its differences are about as far off as the measured ones are large. Against films' etch rates it's 27 kJ/mol (30%) off for Si, Ge and their compounds, and 44 (54%) too low for metals' oxides. It orders only 24 of 35 clear pairs of films rightly, and wrongly makes nitride faster than silica in dilute HF, and Ge slower than Si in H₂O₂.", "The continuum alone hydrates a small ion too weakly, so with few waters the separate reactants lie too high, by tens of kJ/mol where there are none, and the levels above them are too low. The barrier can still be much higher, with so little water to carry a proton or hydrate the group that leaves.", "Water's own path also runs in such a bath, so a barrier above water's doesn't mean that this etchant slows the step."], "members": [{"member": "Si(OH)₃–OSi(OH)₃", "ωB97M-V": -1.0, "PBE0-D3(BJ)": 0.6, "r²SCAN-D4": -6.9, "LC-ωPBE-D3(BJ)": 5.1, "CCSD(T)": 2.7, "ωB97M-V in C-PCM": -19.5}, {"member": "Si(OH)₂F–OSi(OH)₃", "ωB97M-V": -23.0, "PBE0-D3(BJ)": -21.3, "r²SCAN-D4": -25.9, "LC-ωPBE-D3(BJ)": -18.4, "CCSD(T)": -20.0, "ωB97M-V in C-PCM": -37.8}, {"member": "SiF₃–OSi(OH)₃", "ωB97M-V": -26.5, "PBE0-D3(BJ)": -20.7, "r²SCAN-D4": -31.5, "LC-ωPBE-D3(BJ)": -25.8, "CCSD(T)": -11.0, "ωB97M-V in C-PCM": -44.2}], "agreement": {"margin": 4.0, "all methods": {"on_each_member's_sign": {"agree": 2, "disagree": 1}, "on_each_pair's_order": {"agree": 2, "disagree": 1}}, "PBE0-D3(BJ) against ωB97M-V": {"on_each_member's_sign": {"agree": 2, "disagree": 0, "too_close_to_tell": 1}, "on_each_pair's_order": {"agree": 2, "disagree": 0, "too_close_to_tell": 1}, "mean_difference": 3.03, "mean_absolute_difference_as_percent_of_the_mean_size": 18.0, "mean_absolute_difference_in_changes_between_members_as_percent_of_their_mean_size": 16.5}, "r²SCAN-D4 against ωB97M-V": {"on_each_member's_sign": {"agree": 2, "disagree": 0, "too_close_to_tell": 1}, "on_each_pair's_order": {"agree": 2, "disagree": 0, "too_close_to_tell": 1}, "mean_difference": -4.6, "mean_absolute_difference_as_percent_of_the_mean_size": 27.3, "mean_absolute_difference_in_changes_between_members_as_percent_of_their_mean_size": 11.8}, "LC-ωPBE-D3(BJ) against ωB97M-V": {"on_each_member's_sign": {"agree": 2, "disagree": 0, "too_close_to_tell": 1}, "on_each_pair's_order": {"agree": 2, "disagree": 0, "too_close_to_tell": 1}, "mean_difference": 3.8, "mean_absolute_difference_as_percent_of_the_mean_size": 22.6, "mean_absolute_difference_in_changes_between_members_as_percent_of_their_mean_size": 21.2}, "CCSD(T) against ωB97M-V": {"on_each_member's_sign": {"agree": 2, "disagree": 0, "too_close_to_tell": 1}, "on_each_pair's_order": {"agree": 2, "disagree": 0, "too_close_to_tell": 1}, "mean_difference": 7.4, "mean_absolute_difference_as_percent_of_the_mean_size": 44.0, "mean_absolute_difference_in_changes_between_members_as_percent_of_their_mean_size": 49.0}, "ωB97M-V in C-PCM against ωB97M-V": {"on_each_member's_sign": {"agree": 2, "disagree": 0, "too_close_to_tell": 1}, "on_each_pair's_order": {"agree": 2, "disagree": 0, "too_close_to_tell": 1}, "mean_difference": -17.0, "mean_absolute_difference_as_percent_of_the_mean_size": 101.0, "mean_absolute_difference_in_changes_between_members_as_percent_of_their_mean_size": 14.5}}}]}